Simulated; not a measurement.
{"formula": "KRaY(BO3)2", "space_group": "R3m", "property": "orbital make-up of the electronic states", "method": {"name": "r²SCAN, with Löwdin's projections of the states", "program": "our DFT code", "known_error": "In our tests on 61 crystals, our DFT code and VASP agreed within 0.05 eV on a centre and 1 point on a share nine times in ten, but another choice of orbitals often changes a share by 10 to 60% of itself, and typically moves a centre by 0.1 eV, or by 0.3 for an early metal's d and 0.7 for a metal's p."}, "notes": ["Our DFT code projects the states on free atoms' orbitals, made orthogonal by Löwdin's method, and our own script averages over energy, so counts and shares are approximate.", "A shell's centre is the mean energy of the middle 80% of its filled states, over all its element's atoms, and its marks are the means around their 10% and 90% points. Its count includes its share of the bonds, so a formally empty shell has one too.", "What a shell has below the lowest energy that is counted, as in the 2s bands of N, O and F, is left out, so its count can be short.", "Energies are from the valence-band top, and states are counted down to −12 eV, or −17 for K 3p. A shell may have gaps between its marks, so its centre is a mean and needn't be a level. Weight in a distant band can pull a mark far out, and the centre too.", "The shares of the highest filled and the lowest empty state are means over any states that are degenerate with them. Those within 0.3 eV can differ, since a flatter band nearby can outweigh that state.", "The empty d shell of Ra is projected on for the shares, and not for the counts.", "The d shells of Ra and Y are wide enough to take in part of the neighbours' states, so their weight in the filled states can be too high.", "The values leave out spin–orbit coupling.", "The remaining notes are on the crystal's structure and ground state.", "Nearly all the compounds of Ra from which the hull is built are copies of like elements' compounds, so a missing competing phase is likelier than usual.", "The gap in r²SCAN is typically 20 to 30% too narrow, by our tests."], "caution": "Some of these results are doubtful; see the notes after them.", "structure": {"cell": {"a": 5.481, "c": 18.014}, "sites": [["K", "3a", 0, 0, 0], ["Ra", "3a", 0, 0, 0.4347], ["Y", "3a", 0, 0, 0.2273], ["B", "3a", 0, 0, 0.6371], ["B", "3a", 0, 0, 0.8173], ["O", "9b", 0.1455, 0.8545, 0.8169], ["O", "9b", 0.1875, 0.8125, 0.3033]], "relaxed_in": "r²SCAN", "starting_structure": "a guess, made by putting other elements into another crystal's structure, with its cell estimated from like compounds, by learned potentials and a fit to DFT's volumes"}, "values": {"filled_shells": {"K 3p": {"electrons_per_atom": 6.0, "centre_eV": -12.34, "lower_mark_eV": -12.5, "upper_mark_eV": -12.2}, "Y 4d": {"electrons_per_atom": 1.2, "centre_eV": -3.43, "lower_mark_eV": -6.3, "upper_mark_eV": -1.4}, "B 2p": {"electrons_per_atom": 1.1, "centre_eV": -4.32, "lower_mark_eV": -5.1, "upper_mark_eV": -3.4}, "O 2p": {"electrons_per_atom": 5.0, "centre_eV": -2.68, "lower_mark_eV": -5.5, "upper_mark_eV": -0.9}}, "shares_within_0.3_eV_of_the_valence_band_top_percent": {"O 2p": 98, "Y 4d": 1, "the rest": 1}, "shares_within_0.3_eV_of_the_conduction_band_bottom_percent": {"Y 4d": 9, "O 2p": 2, "Ra 6d": 1, "the rest": 88}, "shares_of_the_highest_filled_state_percent": {"O 2p": 99, "the rest": 1}, "shares_of_the_lowest_empty_state_percent": {"Y 4d": 7, "O 2p": 1, "the rest": 92}}, "ground_state": {"method": "r²SCAN", "program": "our DFT code", "energy_above_hull_meV_per_atom": 0, "magnetic_order": "none"}, "notes_on_the_results": {"notes": ["The highest energy at which K 3p holds most of the states is −12.20 eV, and the next band begins 2.40 eV above that.", "The rest of the states lies in shells that aren't named, such as most elements' outer s, or in no orbital, as between the atoms. At the conduction-band bottom it is so large that the named shells are a poor description. Most metals' empty p shells aren't projected on, so their neighbours' counts and shares take in part of that weight."]}, "run_times": {"this_property": ["Our DFT code, r²SCAN single point with density of states, 2 runs (11 atoms, 6×6×6 k-mesh, 12×12×12 k-mesh for the density of states): 32 to 40 s each on 16 vCPUs (Intel Xeon).", "Of these, the runs added for the analysis of the shells (methods run: r²SCAN) used 8.5 vCPU-minutes.", "Of these, the runs added for the analysis of the band edges (methods run: r²SCAN) used 11 vCPU-minutes.", "A calculation may also rest on runs that weren't added for it."]}}